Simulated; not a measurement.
{"formula": "Zr3Ir2Si3", "space_group": "Cmcm", "property": "orbital make-up of the electronic states", "method": {"name": "r²SCAN, with Löwdin's projections of the states", "program": "our DFT code", "known_error": "In our tests on 61 crystals, our DFT code and VASP agreed within 0.05 eV on a centre and 1 point on a share nine times in ten, but another choice of orbitals often changes a share by 10 to 60% of itself, and typically moves a centre by 0.1 eV, or by 0.3 for an early metal's d and 0.7 for a metal's p."}, "notes": ["Our DFT code projects the states on free atoms' orbitals, made orthogonal by Löwdin's method, and our own script averages over energy, so counts and shares are approximate.", "A shell's centre is the mean energy of the middle 80% of its filled states, over all its element's atoms, and its marks are the means around their 10% and 90% points. Its count includes its share of the bonds, so a formally empty shell has one too.", "Energies are from the Fermi level, and states are counted down to −12 eV, or −17 for Zr 4d and Si 3p. A shell may have gaps between its marks, so its centre is a mean and needn't be a level. Weight in a distant band can pull a mark far out, and the centre too.", "Densities of states are of both spins, and are converged to about 5%, except beside narrow peaks and in dips. Those at the Fermi level are averaged over about 0.1 eV, so beside a steep edge they take in its tail.", "The rest of the states lies in shells that aren't named, such as most elements' outer s, or in no orbital, as between the atoms. Most metals' empty p shells aren't projected on, so their neighbours' counts and shares take in part of that weight.", "These states are calculated without spin–orbit coupling, which would split Ir 5d."], "values": {"filled_shells": {"Zr 4d": {"electrons_per_atom": 3.1, "centre_eV": -2.32, "lower_mark_eV": -6.5, "upper_mark_eV": -0.3}, "Ir 5d": {"electrons_per_atom": 8.1, "centre_eV": -3.6, "lower_mark_eV": -6.0, "upper_mark_eV": -1.3}, "Si 3p": {"electrons_per_atom": 2.9, "centre_eV": -3.93, "lower_mark_eV": -6.8, "upper_mark_eV": -1.2}}, "states_at_the_fermi_level_per_eV_per_atom": 0.59, "mean_states_per_eV_per_atom_in_ranges_from_the_fermi_level": {"−1.5 to 0 eV": 0.58, "−0.3 to 0 eV": 0.65, "0 to 0.3 eV": 0.5, "0 to 1.5 eV": 0.38}, "shares_at_the_fermi_level_percent": {"Zr 4d": 60, "Ir 5d": 23, "Si 3p": 11, "the rest": 7}, "states_at_the_fermi_level_per_eV_per_atom_of_its_element": {"Zr 4d": 0.94, "Ir 5d": 0.54, "Si 3p": 0.17}}, "structure": {"cell": {"a": 3.948, "b": 10.372, "c": 12.998}, "sites": [["Zr", "4c", 0, 0.1406, 0.25], ["Zr", "8f", 0, 0.4289, 0.1182], ["Ir", "8f", 0, 0.2784, 0.5827], ["Si", "4c", 0, 0.8404, 0.25], ["Si", "8f", 0, 0.1033, 0.042]], "relaxed_in": "r²SCAN", "starting_structure": "a guess, made by putting other elements into another crystal's structure, and relaxing or resizing it with learned potentials"}, "ground_state": {"method": "r²SCAN", "program": "our DFT code", "energy_above_hull_meV_per_atom": 41, "magnetic_order": "none"}, "notes_on_the_results": {"notes": ["Within 1.5 eV of the Fermi level the density of states, per eV and atom and averaged over about 0.1 eV, is highest (0.72) at −0.35 eV. Within 1.5 eV of the Fermi level it is lowest (0.27) at +0.70 eV."]}, "run_times": {"this_property": ["Our DFT code, r²SCAN single point with density of states (16 atoms, 300 k-points, 1,620-point k-mesh for the density of states): 46 s on 16 vCPUs (AMD EPYC)."]}}